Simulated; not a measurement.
{"property": "binding of a point defect to a dislocation", "host": "Ru", "host_structure": "hcp", "dislocation": "basal ⟨a⟩ edge dislocation", "burgers_vector": "1/3⟨11-20⟩, 2.69 Å long", "line": "⟨1-100⟩", "glide_plane": "(0001)", "defect": "interstitial F", "series": ["Interstitials at the basal ⟨a⟩ edge dislocation in Ru, by defect", "Interstitial F at the dislocations of Ru, by dislocation", "Interstitial F at the basal ⟨a⟩ edge dislocation in hcp elements, by host"], "definition": "The defect's energy in the perfect crystal less that at its best place found at the core, each over the same cell without it, so that a positive value means attraction. The defect is defined by the atoms added and removed, and may take any shape.", "cell": "A periodic cell of 744 atoms, 9.3 Å long along the line, has two straight dislocations of opposite sign. Each lies 23 Å from the nearest other, and the cell was strained to cancel its mean normal stresses across the line, which leaves shear stresses of up to 1.7 GPa. Like dislocations repeat every 42 Å on a glide plane, which makes a split or spread core narrower than a lone one. One dislocation takes the defect.", "method": "Plane-wave PAW DFT in our DFT code, at 0 K, with no vibrations or spin–orbit coupling. Every run has a cutoff of 330 eV (the middle of its fade, and below the program's default for many elements), with our DFT code's larger frozen core for Ru, and Gaussian smearing of 0.25 eV. PBEsol relaxed the structures, at its own lattice. The values in r²SCAN and RPBE are single points on those, scaled to each one's own volume. Each supercell's energy follows our DFT code's search for lower electronic states, magnetic ones included. The reference is a perfect supercell of 256 atoms with the same length along the line. Forces are under 0.02 eV/Å, with the atoms over 11 Å across the line from the defect held, on a 1×1×2 k-mesh that is shifted by a quarter step. Half-shifted meshes of 2×2×6 and 3×3×7 in the two cells, run from the same moments with no new search, change PBEsol's binding by +0.02 eV, which is added to each method's value. They also decide between places within 0.08 eV.", "search": "At the core the learned potential PET-MAD made 72 relaxations, from unlike hollows and other places and from random leaps. DFT relaxed 3 structures: the lowest of those. The perfect crystal was searched likewise, with 2 in DFT.", "known_errors": "This kind of calculation narrowly missed its check against measurements. r²SCAN gave 9 of 13 bindings within a factor of 1.5 (median error 18%), while H in Al, N in Fe, O in Ta and Ag in Al were 36 to 70% too weak. Differences between like cases had 13 of 16 signs right, but a median error of 53%, where 50% was allowed. That covers only the hosts Al, Fe, Ni, Cu, Ag, Ta and W. In a test with embedded-atom potentials, this cell bound a vacancy 35% more strongly in Mg and 9% more strongly in Zr than a cell over twice as wide. In 5 DFT repeats, a line at least half as long again changed the binding by 0.015 eV (3%) on average. In 11 random cases, a search twice as wide and from another seed changed none by over 0.03 eV (3%). On nine bindings in Al, Cu, Mo and W, eight of them in smaller cells, r²SCAN in VASP differed by 0.012 eV (2%) on average, and by at most 0.035 eV (9%). On 27 in Al, Nb and Ta it differed by 0.029 eV (4%) on average, and most for Fe, whose moments differed too: by 0.12 eV (14%) in Ta, and by 0.23 eV in Nb, where our DFT code found no binding. In 58 tests of r²SCAN, PBEsol and RPBE on small cells, these settings gave forces within 0.5% of those at 600 eV with the default cores.", "binding_energy_eV": {"PBEsol": 3.99, "r²SCAN": 4.11, "RPBE": 3.94}, "agreement": "All find attraction. They span 0.17 eV, or 4% of their mean size.", "by_place": {"about": "PBEsol's binding at each unlike place that it relaxed, on the relaxations' mesh, plus the finer meshes' change of the best place's binding. So the other rows can be 0.1 eV off.", "columns": ["x from the core's middle (Å)", "y", "the clean site's volume (% over the crystal's)", "nearest atoms", "binding (eV)"], "rows": [[0.2, 1.8, 5.2, "4 Ru at 2.11–2.25 Å", 3.99], [0.8, 2.1, 6.4, "3 Ru at 2.03–2.18 Å", 3.93], [1.7, 1.4, 5.9, "4 Ru at 2.10–2.19 Å", 3.86]]}, "structures_in_PBEsol": {"about": "Of the main states. Atoms are given in Å from the guest, with z along the line, and at the core y normal to (0001). The crystal's nearest neighbours are 2.66 Å apart. An interstitial's clean site is the six nearest atoms of the clean cell. A Löwdin charge depends on its basis, and suits only a comparison of the two places.", "clean_core": {"atoms_unlike_the_crystal's_by_common_neighbour_analysis_in_4.66_ang_of_line": {"fcc": 4, "other": 10}}, "at_the_core": {"ang_from_the_core's_middle": 1.8, "side": "away from the extra half-plane (stretched)", "clean_site's_Voronoi_volume_percent_over_the_crystal's": 5.2, "nearest_atoms": "4 Ru at 2.11–2.25 Å", "host_atoms_that_moved_over_0.3_bonds": 1, "Lowdin_charge_e": -0.46, "moment_added_to_the_cell_muB": 0.0, "atoms": ["F 0.00 0.00 0.00", "Ru 0.01 2.11 0.03", "Ru 0.02 0.19 -2.19", "Ru -2.04 -0.15 0.94", "Ru 2.04 -0.18 0.95", "Ru -1.24 -2.38 -0.05", "Ru 1.23 -2.39 -0.04", "Ru 0.04 -2.32 2.24", "Ru 0.00 -2.32 -2.36", "Ru -0.48 -0.11 3.30", "Ru 1.45 1.92 2.44", "Ru -1.53 2.02 2.39", "Ru -1.69 2.05 -2.28", "Ru 1.71 2.04 -2.30", "Ru 3.30 -0.01 -1.48", "Ru -3.32 -0.02 -1.46", "Ru -2.98 2.09 0.07", "Ru 2.99 2.08 0.07"]}, "in_the_perfect_crystal": {"nearest_atoms": "4 Ru at 1.92–1.97 Å", "host_atoms_that_moved_over_0.3_bonds": 0, "Lowdin_charge_e": -0.33, "moment_added_to_the_cell_muB": 0.0, "atoms": ["F 0.00 0.00 0.00", "Ru -0.01 -1.92 0.00", "Ru 0.00 0.78 -1.81", "Ru 1.57 0.78 0.91", "Ru -1.57 0.78 0.90", "Ru 0.00 2.78 0.00", "Ru 1.35 -1.51 2.32", "Ru 1.33 -1.51 -2.33", "Ru 2.69 -1.51 0.01", "Ru -1.34 -1.51 -2.33", "Ru -1.36 -1.51 2.32", "Ru -2.69 -1.51 0.01", "Ru 0.00 0.65 3.08", "Ru 2.67 0.65 -1.54", "Ru -2.68 0.65 -1.54", "Ru 1.37 2.82 -2.35", "Ru -1.38 2.82 -2.35", "Ru 2.73 2.82 -0.01", "Ru 1.35 2.82 2.37", "Ru -1.36 2.82 2.37", "Ru -2.73 2.82 -0.01"]}}, "run_times": ["PBEsol relaxation of the host alone in the dipole's cell, with a search for lower electronic states, in our DFT code (744 atoms): 293 s on one H200.", "a search of a defect's sites and shapes, with the learned potential PET-MAD, 2 runs (256 to 744 atoms): 296 to 635 s each on 16 vCPUs (AMD EPYC).", "PBEsol relaxation of the defect in the dipole's cell, with a search for lower electronic states, in our DFT code, 3 runs (745 atoms): 233 to 264 s each on one H100.", "PBEsol relaxation of the host after the guest has left, in the dipole's cell, with a search for lower electronic states, in our DFT code (744 atoms): 238 s on one H100.", "PBEsol relaxation of the host after the guest has left, in the dipole's cell, with a search for lower electronic states, in our DFT code (744 atoms): 208 s on one H200.", "PBEsol single point of the host alone in the dipole's cell, on a finer mesh, in our DFT code, 2 runs (744 atoms): 91 to 172 s each on one H200.", "PBEsol single point of the defect in the dipole's cell, on a finer mesh, in our DFT code, which lacked memory, which ended unfinished, 2 runs: 568 to 912 s each on 32 vCPUs (AMD EPYC, Intel Xeon).", "PBEsol single point of the defect in the dipole's cell, on a finer mesh, in our DFT code, 2 runs (745 atoms): 116 s each on one H100.", "r²SCAN single point of the defect in the dipole's cell, with a search for lower electronic states, in our DFT code (745 atoms): 469 s on one H100.", "r²SCAN single point of the host alone in the dipole's cell, with a search for lower electronic states, in our DFT code (744 atoms): 313 s on one H200.", "RPBE single point of the defect in the dipole's cell, with a search for lower electronic states, in our DFT code (745 atoms): 221 s on one H100.", "RPBE single point of the host alone in the dipole's cell, with a search for lower electronic states, in our DFT code (744 atoms): 185 s on one H200.", "PBEsol relaxation of the host alone in the perfect supercell, with a search for lower electronic states, in our DFT code (256 atoms): 671 s on 16 vCPUs (AMD EPYC).", "PBEsol relaxation of the defect in the perfect supercell, with a search for lower electronic states, in our DFT code, 2 runs (257 atoms): 997 to 1,084 s each on 16 vCPUs (AMD EPYC).", "PBEsol single point of the host alone in the perfect supercell, on a finer mesh, in our DFT code (256 atoms): 28 s on one H200.", "PBEsol single point of the defect in the perfect supercell, on a finer mesh, in our DFT code (257 atoms): 31 s on one H200.", "r²SCAN single point of the defect in the perfect supercell, with a search for lower electronic states, in our DFT code (257 atoms): 1,557 s on 16 vCPUs (AMD EPYC).", "r²SCAN single point of the host alone in the perfect supercell, with a search for lower electronic states, in our DFT code (256 atoms): 1,040 s on 16 vCPUs (AMD EPYC).", "RPBE single point of the defect in the perfect supercell, with a search for lower electronic states, in our DFT code (257 atoms): 778 s on 16 vCPUs (AMD EPYC).", "RPBE single point of the host alone in the perfect supercell, with a search for lower electronic states, in our DFT code (256 atoms): 582 s on 16 vCPUs (AMD EPYC)."]}